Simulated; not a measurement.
{"material": "I-42d AgInS₂(101) on Fm-3m LaP(100)", "family": "junctions of semiconductors and insulators", "design": {"substrate": "LaP", "film": "AgInS2", "fit": 1}, "method": "One abrupt interface between two stoichiometric slabs in vacuum, at 0 K, with the film strained to the substrate. Indices are on the axes of each space group's standard setting. Each crystal was relaxed beforehand in r²SCAN+rVV10 in VASP. The learned potential PET-MAD ranked its faces and endings, and with D3 chose the arrangement, and but for magnetic metals and some other magnets set the film's thinning and inner displacements and each slab's far face, which DFT holds as they are. r²SCAN+rVV10 in our DFT code (PAW, 480 eV, dipole correction) relaxed up to 6 Å on each side of the interface, and the same atoms of each slab alone, for up to three pairs of endings. The values are those of the pair with the highest work of separation less the cost of its two cuts, which is the potential's less what the bare slabs gain in DFT. Band edges are those of the unstrained bulk crystals in HSE06, plus any spin–orbit shift from r²SCAN in VASP, lined up by the atoms' potentials in each slab's middle, and followed to the interface along any field there.", "check_against_measurements": {"summary": "The valence offsets were compared with published measurements on 103 pairs, whatever face was measured, and the conduction offsets on 40, many of them derived from measured gaps. They were 0.91 and 0.93 eV off (root mean square). Half of the valence offsets were within 0.38 eV, but 19 missed by over 1 eV, and the worst by 3.9 eV. Sorted afterwards, those with a face that is said to be made neutral by a partly filled plane, or with a warning of a field, did no better than predicting no change, and those with a gap of over 6 eV were about 1.2 eV off. The work and the dipole are unchecked. About a fifth of the library was added after this comparison: most of its magnets, ordered alloys and semimetals, every crystal of over 24 atoms, and those with Pr, Nd or a noble gas.", "properties": {"valence offset": {"bar": "missed, with a mean error in a change of 0.92 eV, against a bar of 0.35 and 1.76 for predicting no change", "least_change_taken_as_resolved": "0.95 eV"}, "conduction offset": {"bar": "missed, with a mean error in a change of 0.70 eV, against a bar of 0.35 and 1.42 for predicting no change", "least_change_taken_as_resolved": "0.95 eV"}}}, "known_limit": "Our DFT code often warns that a k-mesh, which is shifted off Γ, lacks the crystal's symmetry. For 107 bulk crystals with that warning, the HSE06 gaps were within 0.1 eV of VASP's. Its effect on the slabs is untested.", "warnings": ["Nothing tests how far the two crystals would react in time, or whether this interface could be grown. Other faces, endings or oxygen contents can give very different values."], "caution": "Some of these results are doubtful; see the notes after them.", "substrate": {"formula": "LaP", "space_group": "Fm-3m", "lattice_lengths_A": [6.05, 6.05, 6.05], "face": "(100)", "cells_in_the_ending": 1, "outer_planes_before_relaxing": "LaP, LaP at 3.0 Å", "on_the_relaxed_bare_face": "each element's outermost atom lies at a depth of 0.0 Å for P and 0.0 Å for La", "hse06_gap_eV": 0.07, "r2scan_rvv10_gap_without_spin_orbit_coupling_eV": 0.05, "spin_orbit_coupling_included": true, "bare_ionisation_energy_eV": 3.99, "bare_electron_affinity_eV": 3.92}, "film": {"formula": "AgInS2", "space_group": "I-42d", "lattice_lengths_A": [5.877, 5.877, 11.228], "face": "(101)", "cells_in_the_ending": 1, "outer_planes_before_relaxing": "Ag, S at 0.7 Å, Ag at 1.3 Å, S at 2.0 Å", "on_the_relaxed_bare_face": "each element's outermost atom lies at a depth of 0.0 Å for S, 0.6 Å for Ag and 2.1 Å for In", "note": "The lattice lengths are the unstrained crystal's, and the bare levels the strained film's.", "hse06_gap_eV": 1.45, "r2scan_rvv10_gap_without_spin_orbit_coupling_eV": 0.78, "spin_orbit_coupling_included": true, "bare_ionisation_energy_eV": 6.24, "bare_electron_affinity_eV": 4.78}, "fit": "2 cells of AgInS₂(101) on 4 of LaP(100), with [010] along [001], in 73.2 Å² and 144 atoms; the film is strained by +2.9% and −4.5% in the plane and +0.6% along its normal", "values": {"valence_offset_eV": -1.1, "conduction_offset_eV": 0.28, "work_of_separation_J_per_m2": 0.9, "shortest_distance_across_A": 2.42, "interface_dipole_eV": 1.15, "alignment": "straddling (type I), with the lower conduction edge in LaP and the higher valence edge in LaP"}, "standard_errors": {}, "definitions": {"valence_offset_eV": "The film's valence edge less the substrate's.", "conduction_offset_eV": "The film's conduction edge less the substrate's.", "work_of_separation_J_per_m2": "The energy to part the interface into two relaxed slabs, with the film still strained.", "shortest_distance_across_A": "The shortest distance between an atom of the substrate and one of the film.", "interface_dipole_eV": "How far joining raises the film's levels against the substrate's, from where a common vacuum level puts them."}, "search": ["the learned potential PET-MAD, with D3's dispersion, relaxed 32 placings of 2 pairs of endings, and has a work of separation of 0.89 J/m² for this one", "LaP ends, before relaxing and in one cell of its face, in LaP, LaP at 3.0 Å", "AgInS₂ ends, before relaxing and in one cell of its face, in Ag, S at 0.7 Å, Ag at 1.3 Å, S at 2.0 Å"], "other_endings": ["in the same DFT with AgInS₂ ending in S, In at 0.6 Å, S at 1.2 Å, In at 1.9 Å, which ranks 0.08 J/m² behind: valence offset −0.74 eV, conduction offset +0.64 eV, dipole +1.62 eV and work of separation 0.82 J/m², with a bare ionisation energy of 6.35 eV for AgInS₂ and In–P nearest across (its joined cell's furthest atom, of S, moved 0.92 Å)"], "bonding": "shortest distance across 2.42 Å (Ag–P, the film's atom first); contacts within 1.17 times their covalent radii and 0.7 Å of both atoms' shortest: Ag–P 4.1 per nm² at 2.42–2.48 Å, S–La 4.1 per nm² at 2.87–3.59 Å, Ag–La 1.4 per nm² at 3.60 Å", "structure": {"cell_A": [[4.278, 4.278, 0.0], [-8.556, 8.556, 0.0], [0.0, 0.0, 61.44]], "symbols": "La P La P La P La P La P La P La P La P La P La P La P La P La P La P La P La P La P La P La P La P La P La P La P La P La P La P La P La P La P La P La P La P S In S In S Ag S Ag S In S In S Ag S Ag S In S In S Ag S Ag S In S In S Ag S Ag S In S In S Ag S Ag S In S In S Ag S Ag S In S In S Ag S Ag S In S In S Ag S Ag S In S In S Ag S Ag S In S In S Ag S Ag", "substrate_atoms": 64, "positions_from_the_learned_potential_A": [[-2.14, 6.43, 6.7], [-4.28, 4.29, 6.65], [-4.28, 4.29, 9.64], [-2.14, 6.42, 9.61], [-2.14, 6.42, 12.62], [-4.28, 4.28, 12.62], [-4.28, 4.28, 15.65], [-2.14, 6.42, 15.65], [-2.14, 6.42, 18.67], [-4.28, 4.28, 18.67], [-4.28, 4.28, 21.7], [-2.14, 6.42, 21.7], [-2.16, 6.39, 24.66], [-0.04, 8.52, 24.71], [-0.06, 8.46, 27.72], [-2.22, 6.21, 27.48], [-6.41, 6.43, 6.7], [-4.28, 8.56, 6.65], [-4.28, 8.56, 9.64], [-2.14, 10.7, 9.61], [-6.42, 6.42, 12.62], [-4.28, 8.56, 12.62], [-4.28, 8.56, 15.65], [-6.42, 6.42, 15.65], [-6.42, 6.42, 18.67], [-4.28, 8.56, 18.67], [-4.28, 8.56, 21.7], [-6.42, 6.42, 21.7], [-6.4, 6.43, 24.69], [-4.25, 8.56, 24.74], [-4.25, 8.64, 27.7], [-6.36, 6.53, 27.61], [2.14, 2.15, 6.7], [-0.0, 0.01, 6.65], [0.0, 0.01, 9.64], [2.13, 2.14, 9.61], [2.14, 2.14, 12.62], [0.0, 0.0, 12.62], [0.0, 0.0, 15.65], [2.14, 2.14, 15.65], [2.14, 2.14, 18.67], [0.0, 0.0, 18.67], [0.0, 0.0, 21.7], [2.14, 2.14, 21.7], [-6.39, 10.69, 24.68], [0.01, 0.02, 24.67], [0.01, 0.04, 27.69], [-6.3, 10.74, 27.55], [-2.14, 2.15, 6.7], [-0.0, 4.29, 6.65], [0.0, 4.29, 9.64], [2.13, 6.42, 9.61], [-2.14, 2.14, 12.62], [0.0, 4.28, 12.62], [0.0, 4.28, 15.65], [-2.14, 2.14, 15.65], [-2.14, 2.14, 18.67], [0.0, 4.28, 18.67], [0.0, 4.28, 21.7], [-2.14, 2.14, 21.7], [2.12, 6.39, 24.69], [-0.01, 4.24, 24.72], [0.02, 4.14, 27.66], [2.02, 6.34, 27.65], [-0.18, 6.07, 54.79], [-6.05, 6.22, 53.63], [-3.73, 5.57, 53.84], [0.69, 7.54, 53.07], [-1.23, 2.81, 52.33], [-3.05, 6.7, 51.7], [-0.6, 6.85, 51.03], [-0.53, 4.36, 50.44], [-4.48, 6.29, 49.65], [-0.01, 8.18, 49.06], [-1.92, 3.63, 48.4], [-3.8, 7.69, 47.73], [-1.41, 7.51, 47.14], [-1.24, 5.06, 46.43], [-5.19, 7.11, 45.78], [-0.8, 8.92, 45.13], [-2.64, 4.45, 44.41], [1.83, 6.34, 43.82], [-2.22, 8.21, 43.16], [-1.96, 5.85, 42.49], [0.43, 5.67, 41.91], [-1.54, 9.64, 41.19], [-3.35, 5.27, 40.54], [1.04, 7.08, 39.89], [-2.93, 9.03, 39.17], [-2.74, 6.64, 38.59], [-0.38, 6.37, 37.93], [-0.12, 4.01, 37.26], [-4.15, 5.97, 36.67], [0.3, 7.8, 35.96], [-1.51, 3.43, 35.31], [-3.64, 7.42, 34.65], [-1.15, 7.08, 34.04], [-0.78, 4.74, 33.37], [-5.11, 6.62, 32.77], [-0.35, 8.52, 32.25], [-2.27, 3.96, 31.51], [-3.85, 7.97, 31.22], [-1.62, 8.26, 30.21], [-2.18, 5.78, 29.87], [-6.59, 8.21, 54.79], [0.37, 4.08, 53.63], [2.68, 3.43, 53.84], [-5.73, 9.68, 53.07], [-3.37, 9.23, 52.33], [3.36, 4.56, 51.7], [-7.01, 8.98, 51.03], [-2.67, 10.78, 50.44], [1.94, 4.15, 49.65], [-6.42, 10.32, 49.06], [-4.06, 10.05, 48.4], [2.62, 5.55, 47.73], [0.73, 1.09, 47.14], [-3.38, 11.48, 46.43], [1.23, 4.97, 45.78], [1.34, 2.5, 45.13], [-4.77, 10.87, 44.41], [-4.58, 8.48, 43.82], [-0.08, 1.79, 43.16], [-4.09, 12.27, 42.49], [-5.99, 7.81, 41.91], [0.6, 3.22, 41.19], [3.07, 3.13, 40.54], [-5.38, 9.22, 39.89], [-0.8, 2.61, 39.17], [3.67, 4.5, 38.59], [-6.8, 8.51, 37.93], [-2.25, 10.43, 37.26], [2.27, 3.83, 36.67], [-6.11, 9.94, 35.96], [-3.65, 9.84, 35.31], [2.64, 5.19, 34.51], [-7.61, 9.43, 34.02], [-3.23, 11.34, 33.4], [1.45, 4.56, 32.32], [1.7, 2.11, 31.97], [-4.45, 10.41, 31.46], [2.22, 5.94, 30.09], [0.43, 0.83, 30.38], [-6.61, 7.15, 30.0]], "relaxed_positions_A": [[-2.14, 6.43, 6.7], [-4.28, 4.29, 6.65], [-4.28, 4.29, 9.64], [-2.14, 6.42, 9.61], [-2.14, 6.42, 12.62], [-4.28, 4.28, 12.62], [-4.28, 4.28, 15.65], [-2.14, 6.42, 15.65], [-2.14, 6.42, 18.67], [-4.28, 4.28, 18.67], [-4.28, 4.28, 21.7], [-2.14, 6.42, 21.7], [-2.15, 6.4, 24.69], [-0.03, 8.53, 24.72], [-0.05, 8.48, 27.74], [-2.21, 6.25, 27.53], [-6.41, 6.43, 6.7], [-4.28, 8.56, 6.65], [-4.28, 8.56, 9.64], [-2.14, 10.7, 9.61], [-6.42, 6.42, 12.62], [-4.28, 8.56, 12.62], [-4.28, 8.56, 15.65], [-6.42, 6.42, 15.65], [-6.42, 6.42, 18.67], [-4.28, 8.56, 18.67], [-4.28, 8.56, 21.7], [-6.42, 6.42, 21.7], [-6.4, 6.44, 24.72], [-4.24, 8.57, 24.76], [-4.23, 8.63, 27.75], [-6.34, 6.53, 27.66], [2.14, 2.15, 6.7], [-0.0, 0.01, 6.65], [0.0, 0.01, 9.64], [2.13, 2.14, 9.61], [2.14, 2.14, 12.62], [0.0, 0.0, 12.62], [0.0, 0.0, 15.65], [2.14, 2.14, 15.65], [2.14, 2.14, 18.67], [0.0, 0.0, 18.67], [0.0, 0.0, 21.7], [2.14, 2.14, 21.7], [-6.4, 10.69, 24.7], [0.02, 0.03, 24.68], [0.03, 0.05, 27.71], [-6.31, 10.76, 27.6], [-2.14, 2.15, 6.7], [-0.0, 4.29, 6.65], [0.0, 4.29, 9.64], [2.13, 6.42, 9.61], [-2.14, 2.14, 12.62], [0.0, 4.28, 12.62], [0.0, 4.28, 15.65], [-2.14, 2.14, 15.65], [-2.14, 2.14, 18.67], [0.0, 4.28, 18.67], [0.0, 4.28, 21.7], [-2.14, 2.14, 21.7], [2.13, 6.39, 24.71], [-0.01, 4.25, 24.75], [0.01, 4.17, 27.69], [2.04, 6.36, 27.68], [-0.17, 6.09, 54.83], [-6.04, 6.24, 53.67], [-3.72, 5.59, 53.88], [0.7, 7.56, 53.11], [-1.22, 2.83, 52.37], [-3.04, 6.72, 51.74], [-0.59, 6.87, 51.07], [-0.52, 4.38, 50.48], [-4.46, 6.31, 49.69], [0.0, 8.2, 49.1], [-1.91, 3.65, 48.44], [-3.78, 7.71, 47.77], [-1.4, 7.53, 47.18], [-1.23, 5.08, 46.47], [-5.18, 7.13, 45.82], [-0.79, 8.94, 45.17], [-2.62, 4.47, 44.45], [1.84, 6.36, 43.86], [-2.21, 8.23, 43.2], [-1.94, 5.87, 42.53], [0.44, 5.69, 41.94], [-1.53, 9.66, 41.23], [-3.34, 5.29, 40.58], [1.05, 7.1, 39.93], [-2.92, 9.05, 39.21], [-2.73, 6.66, 38.63], [-0.37, 6.39, 37.96], [-0.1, 4.03, 37.29], [-4.14, 5.99, 36.71], [0.31, 7.82, 35.99], [-1.5, 3.45, 35.34], [-3.63, 7.44, 34.68], [-1.15, 7.09, 34.08], [-0.8, 4.75, 33.38], [-5.13, 6.61, 32.83], [-0.38, 8.53, 32.26], [-2.3, 3.96, 31.55], [-3.86, 7.91, 31.26], [-1.66, 8.25, 30.23], [-2.2, 5.75, 29.9], [-6.58, 8.23, 54.83], [0.38, 4.1, 53.67], [2.69, 3.46, 53.88], [-5.72, 9.7, 53.11], [-3.36, 9.25, 52.37], [3.37, 4.58, 51.74], [-7.0, 9.01, 51.07], [-2.65, 10.8, 50.48], [1.95, 4.17, 49.69], [-6.41, 10.34, 49.1], [-4.05, 10.07, 48.44], [2.63, 5.57, 47.77], [0.74, 1.11, 47.18], [-3.37, 11.5, 46.47], [1.24, 4.99, 45.82], [1.35, 2.53, 45.17], [-4.76, 10.89, 44.45], [-4.57, 8.5, 43.86], [-0.07, 1.81, 43.2], [-4.08, 12.29, 42.53], [-5.98, 7.83, 41.94], [0.61, 3.24, 41.23], [3.08, 3.15, 40.58], [-5.37, 9.24, 39.93], [-0.78, 2.63, 39.21], [3.68, 4.52, 38.63], [-6.79, 8.53, 37.96], [-2.24, 10.45, 37.29], [2.28, 3.85, 36.71], [-6.1, 9.96, 35.99], [-3.64, 9.86, 35.34], [2.69, 5.21, 34.54], [-7.58, 9.44, 34.06], [-3.25, 11.36, 33.41], [1.45, 4.58, 32.38], [1.69, 2.13, 31.98], [-4.46, 10.38, 31.5], [2.2, 5.93, 30.11], [0.38, 0.81, 30.46], [-6.62, 7.2, 30.04]], "largest_force_eV_per_A": 0.019}, "notes_on_the_results": {"warnings": ["r²SCAN all but closes LaP's gap, so its edges are less sure.", "The joined cell has rearranged, moving an atom of Ag in AgInS₂ by 1.7 Å, and another search could end elsewhere."]}, "run_times": ["structure search with the learned potential PET-MAD and D3 (144 atoms): 349 s on 16 vCPUs (AMD EPYC).", "r²SCAN+rVV10 potentials and edges of a bulk crystal in our DFT code, 2 runs (2 to 8 atoms): 5 to 7 s each on 16 vCPUs (AMD EPYC).", "HSE06 band edges of a bulk crystal in our DFT code, 2 runs (2 to 8 atoms): 6 to 20 s each on 16 vCPUs (AMD EPYC).", "r²SCAN+rVV10 relaxation of a slab in our DFT code, 5 runs (64 to 144 atoms): 59 to 1,239 s each on 16 vCPUs (AMD EPYC, Intel Xeon).", "r²SCAN+rVV10 single point of a slab in our DFT code, 5 runs (64 to 144 atoms): 22 to 301 s each on 16 vCPUs (AMD EPYC, Intel Xeon)."]}